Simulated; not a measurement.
{"reaction": "WH2Cp2 + AlCl3 → WH2CpCl + AlCpCl2", "what": "Exchange of ligands in the gas: Cp on W changes places with Cl on the Al of AlCl3.", "abbreviations": {"Cp": "cyclopentadienyl, C5H5"}, "about": "One reaction of two uncharged molecules in the gas. The first is a precursor for atomic layer or chemical vapour deposition, a fragment of one or the product of its earlier exchanges, and the other a co-reactant, etchant, by-product or radical that it may meet. Such reactions run where doses overlap, and are only analogues of those on a surface. The reaction was listed by rule, so the same pair may react faster in another way, and its molecules may never have been made. Each is taken as a monomer, though some, such as BH3 and many of Al's, dimerise. Formulas show which atoms are joined, and no multiple bonds.", "method": {"program": "PySCF 2.15.1, in Gaussian basis sets with density fitting. Elements beyond Kr have scalar-relativistic core potentials, and lighter ones no relativity.", "search": "The learned potential OrbMol-v2 searched each molecule's shapes, conformers and spins. It sought the path from random guesses with the bonds half made, and by drawing the free molecules together, and followed each saddle down on both sides. Isomers of one complex are taken to interconvert freely.", "structures": "The lowest few forms of each molecule and the lowest path's saddles were relaxed in ωB97X-D3(BJ), in def2-TZVP with def2-SVP on C and H. So were that path's intermediates, and the reactants' complex and the deepest one where the potential binds them by over 34 kJ/mol, in one whole spin. That functional also gave the harmonic vibrations (by finite differences), the dipoles, the Mayer bond orders and the Hirshfeld charges, whose free atoms are spherical, spin-restricted Hartree–Fock ones.", "energies": "Single points on those structures in def2-TZVPD, with no counterpoise correction. ωB97M-V is the main method, and each molecule has the spin that is lowest in it. Open shells are unrestricted, and so is a singlet saddle, pair's complex or molecule with a partly filled d shell, where ωB97X-D3(BJ) finds that lower. Those states were tested for stability only in that functional, from which the others start. The d⁰ molecules of Cr, Ru and Os were tested too, unless a doubt says otherwise, but are taken as open shells only where all four functionals prefer that by 8 kJ/mol or more, since exact exchange favours it. Other singlet molecules are restricted and untested. r²SCAN has no exact exchange, and usually puts barriers too low. Spin–orbit coupling is left out, but for the levels of free O, OH and halogen atoms, which are from separate first-order PBE0 runs in our DFT code.", "thermal_terms": "Ideal gases at 1 bar, of rigid rotors with unscaled harmonic vibrations, each in one conformer. The entropy of modes under about 100 cm⁻¹ is damped by Grimme's formula. All the methods share these terms."}, "known_errors": ["Against measurements on small molecules, ωB97M-V missed three of our five marks. Its reaction enthalpies are off by 7 kJ/mol on average (8%) in 27 cases with no transition metal, which passed, and by 20 (24%) in 14 with one, which missed. Its 16 rates of abstraction are off threefold on average, which passed. Its 12 other rates are off twentyfold, and their changes between like cases by 106%, which missed. The worst are its only two of transition metals: Ti(NMe2)4 with NH3 is ten million times too slow, for no known reason, and Fe(CO)4 with H2, which changes spin, 20,000 times too fast. Its 20 activation energies are off by 7 kJ/mol (42%), which missed. In that order CCSD(T), which lacks that Ti case, is off by 6%, 16%, elevenfold, eightfold and 21%. Four more cases have no calculated rate. Nearly all the rates are of silanes and germanes, and none is of Mo, W, Ru, Rh or Ir, nor of an exchange between centres, a silylation, an addition to an oxo or a transfer of O.", "In 47 random cases with a rate, most of them small, a separate search from other random starts gave one over ten times higher in 1 (2%), by 300,000 times, and over ten times lower in 2.", "DFT refines only the potential's lowest saddle for a stage, unless that fails. "], "molecules": {"WH2Cp2": {"spin": "singlet", "reacting_bonds": ["W–C 2.22 Å, order 0.55; summed over that group's 5 donor atoms, 2.46"], "charges_e": ["W +0.17"], "dipole_D": 1.55, "symmetry_number": 2}, "AlCl3": {"spin": "singlet", "reacting_bonds": ["Al–Cl 2.07 Å, order 1.27"], "charges_e": ["Al +0.54"], "dipole_D": 0.0, "symmetry_number": 6}, "WH2CpCl": {"spin": "singlet", "reacting_bonds": ["W–Cl 2.25 Å, order 1.12"], "charges_e": ["W +0.28"], "dipole_D": 3.14, "symmetry_number": 1}, "AlCpCl2": {"spin": "singlet", "reacting_bonds": ["Al–C 2.19 Å, order 0.47; summed over that group's 5 donor atoms, 2.18"], "charges_e": ["Al +0.46"], "dipole_D": 4.17, "symmetry_number": 1}}, "reaction_enthalpy_at_298_K_kJ_mol": {"ωB97M-V": 171.3, "PW6B95-D3(BJ)": 165.5, "PBE0-D3(BJ)": 166.9, "r²SCAN-D4": 159.1, "range": "12.2 kJ/mol, 7% of their mean size", "signs": "agree"}, "of_which_zero_point_kJ_mol": -4.3, "ωB97M-V_reaction_free_energy_at_1_bar_kJ_mol": {"100 °C": 153.7, "200 °C": 149.2, "300 °C": 144.7, "400 °C": 140.1}, "paths": [{"whole_spin": "singlet", "tries": 264, "path": "The lowest found, which DFT didn't confirm whole, so it has no rate. A lower one may exist.", "stages": [{"saddle_between": "the reactants' complex and an intermediate with both the old and the new bonds, by descents in DFT", "imaginary_mode_cm-1": "190i", "enthalpy_over_the_free_reactants_at_298_K_kJ_mol": {"ωB97M-V": 47.8, "PW6B95-D3(BJ)": 40.0, "PBE0-D3(BJ)": 35.0, "r²SCAN-D4": 36.0, "range": "12.8 kJ/mol, 32% of their mean size", "signs": "agree"}, "of_which_zero_point_kJ_mol": 3.9, "entropy_at_298_K_J_mol_K": -184.5, "parting": ["W–C 2.20 Å, order 0.76; summed over that group's 5 donor atoms, 2.42", "Al–Cl 2.17 Å, order 0.88"], "forming": ["W–Cl 3.04 Å, order 0.30", "Al–C 2.00 Å, order 0.78"], "charge_on_the_first_reactants_atoms_e": 0.38, "structure_Å": "W 0.00 0.00 0.00; C 1.18 0.86 -1.83; H 2.06 1.48 -1.67; C -0.16 1.31 -1.91; H -0.49 2.35 -1.87; C -1.00 0.16 -2.04; H -2.08 0.17 -2.18; C -0.17 -1.01 -2.03; H -0.51 -2.03 -2.17; C 1.19 -0.56 -1.89; H 2.08 -1.19 -1.85; C 1.34 -0.64 2.15; H 1.72 -1.14 3.07; C -0.15 -0.36 2.28; H -0.58 0.37 2.97; C -0.89 -1.39 1.67; H -1.96 -1.56 1.78; C -0.03 -2.10 0.79; H -0.33 -2.96 0.19; C 1.28 -1.53 0.93; H 2.18 -1.95 0.48; H -0.80 1.41 0.54; H -1.67 -0.15 0.04; Al 2.70 0.82 1.94; Cl 3.45 1.47 3.82; Cl 4.20 0.11 0.59; Cl 1.63 2.40 0.91"}, {"no_saddle_in_DFT": "The potential has one between an intermediate with both the old and the new bonds and the products' complex. DFT converged no saddle from it.", "electronic_energy_of_the_potentials_saddle_over_the_free_reactants_kJ_mol": {"ωB97M-V": 108.4, "PW6B95-D3(BJ)": 95.0, "PBE0-D3(BJ)": 108.4, "r²SCAN-D4": 108.5, "range": "13.5 kJ/mol, 13% of their mean size", "signs": "agree"}}], "lowest_complexes_found": [{"what": "the reactants' complex", "enthalpy_over_the_free_reactants_at_298_K_kJ_mol": {"ωB97M-V": -153.8, "PW6B95-D3(BJ)": -161.6, "PBE0-D3(BJ)": -155.7, "r²SCAN-D4": -139.4, "range": "22.2 kJ/mol, 15% of their mean size", "signs": "agree"}, "entropy_at_298_K_J_mol_K": -183.3, "parting": ["W–C 2.26 Å, order 0.53; summed over that group's 5 donor atoms, 2.54", "Al–Cl 2.17 Å, order 1.01"], "forming": ["W–Cl 3.89 Å, order 0.00", "Al–C 2.84 Å, order 0.06"], "other_bonds_between_the_two": ["W–Al 2.71 Å, order 0.51", "H–Al 1.99 Å, order 0.20"], "charge_on_the_first_reactants_atoms_e": 0.53}, {"what": "an intermediate with both the old and the new bonds", "enthalpy_over_the_free_reactants_at_298_K_kJ_mol": {"ωB97M-V": 19.9, "PW6B95-D3(BJ)": 19.7, "PBE0-D3(BJ)": 9.3, "r²SCAN-D4": 16.6, "range": "10.6 kJ/mol, 65% of their mean size", "signs": "agree"}, "entropy_at_298_K_J_mol_K": -177.3, "parting": ["W–C 2.25 Å, order 0.55; summed over that group's 5 donor atoms, 2.48", "Al–Cl 2.26 Å, order 0.66"], "forming": ["W–Cl 2.54 Å, order 0.54", "Al–C 1.95 Å, order 0.91; summed over that group's 5 donor atoms, 0.96"], "charge_on_the_first_reactants_atoms_e": 0.27}]}], "notes_on_the_results": {"doubts": ["At 100 °C and 1 bar a complex's free energy in ωB97M-V is 85 kJ/mol under both the free reactants' and the products'. So once collisions have cooled it the pair can be held there."]}, "run_times": ["search over shapes, conformers and spins, with the learned potential OrbMol-v2, 4 runs (4 to 23 atoms): 13 to 240 s each on 4 vCPUs (AMD EPYC).", "ωB97X-D3(BJ) relaxations and vibrations, and single points in four functionals, in PySCF, 3 runs (13 to 23 atoms): 547 to 2,770 s each on 8 vCPUs (AMD EPYC, Intel Xeon).", "ωB97X-D3(BJ) relaxations and vibrations, and single points in four functionals, in PySCF (4 atoms): 68 s on 4 vCPUs (AMD EPYC).", "search for a reaction's path, with the learned potential OrbMol-v2, 2 runs (27 atoms): 1,768 to 3,712 s each on 16 vCPUs (AMD EPYC).", "ωB97X-D3(BJ) saddle search and vibrations, and single points in four functionals, in PySCF, 2 runs (27 atoms): 5,154 to 8,421 s each on 16 vCPUs (AMD EPYC, Intel Xeon).", "ωB97X-D3(BJ) relaxation of a complex, its vibrations, and single points in four functionals, in PySCF, 2 runs (27 atoms): 4,369 to 8,258 s each on 16 vCPUs (AMD EPYC)."]}